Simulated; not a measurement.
{"reaction": "Ir(Me-amd)(CO)2 + H2 → IrH2(Me-amd)(CO)2", "what": "Oxidative addition in the gas: the metal inserts into the H–H bond of H2.", "abbreviations": {"Me-amd": "N,N'-dimethylacetamidinate, C4H9N2"}, "about": "One reaction of two uncharged molecules in the gas. The first is a precursor for atomic layer or chemical vapour deposition, a fragment of one or the product of its earlier exchanges, and the other a co-reactant, etchant, by-product or radical that it may meet. Such reactions run where doses overlap, and are only analogues of those on a surface. The reaction was listed by rule, so the same pair may react faster in another way, and its molecules may never have been made. Each is taken as a monomer, though some, such as BH3 and many of Al's, dimerise. Formulas show which atoms are joined, and no multiple bonds.", "method": {"program": "PySCF 2.15.1, in Gaussian basis sets with density fitting. Elements beyond Kr have scalar-relativistic core potentials, and lighter ones no relativity.", "search": "The learned potential OrbMol-v2 searched each molecule's shapes, conformers and spins. It sought the path from random guesses with the bonds half made, and by drawing the free molecules together, and followed each saddle down on both sides. Isomers of one complex are taken to interconvert freely.", "structures": "The lowest few forms of each molecule and the lowest path's saddles were relaxed in ωB97X-D3(BJ), in def2-TZVP with def2-SVP on C and H. So were that path's intermediates, and the reactants' complex and the deepest one where the potential binds them by over 34 kJ/mol, in one whole spin. That functional also gave the harmonic vibrations (by finite differences), the dipoles, the Mayer bond orders and the Hirshfeld charges, whose free atoms are spherical, spin-restricted Hartree–Fock ones.", "energies": "Single points on those structures in def2-TZVPD, with no counterpoise correction. ωB97M-V is the main method, and each molecule has the spin that is lowest in it. Open shells are unrestricted, and so is a singlet saddle, pair's complex or molecule with a partly filled d shell, where ωB97X-D3(BJ) finds that lower. Those states were tested for stability only in that functional, from which the others start. The d⁰ molecules of Cr, Ru and Os were tested too, unless a doubt says otherwise, but are taken as open shells only where all four functionals prefer that by 8 kJ/mol or more, since exact exchange favours it. Other singlet molecules are restricted and untested. r²SCAN has no exact exchange, and usually puts barriers too low. Spin–orbit coupling is left out, but for the levels of free O, OH and halogen atoms, which are from separate first-order PBE0 runs in our DFT code.", "thermal_terms": "Ideal gases at 1 bar, of rigid rotors with unscaled harmonic vibrations, each in one conformer. The entropy of modes under about 100 cm⁻¹ is damped by Grimme's formula. All the methods share these terms.", "rates": "Transition-state theory from the free reactants over each saddle, with Eckart's tunnelling. That is in series with their meeting, as hard spheres 5 Å across, and with the products' parting, by detailed balance with such a meeting (or for a single product, with its falling apart at kT/h). They're forward rates, in the limit of high pressure, with any complex in a steady state. An error of 10 kJ/mol changes one eightfold at 300 °C. The shared entropies' error can be tenfold too, and isn't in the spread."}, "known_errors": ["Against measurements on small molecules, ωB97M-V missed three of our five marks. Its reaction enthalpies are off by 7 kJ/mol on average (8%) in 27 cases with no transition metal, which passed, and by 20 (24%) in 14 with one, which missed. Its 16 rates of abstraction are off threefold on average, which passed. Its 12 other rates are off twentyfold, and their changes between like cases by 106%, which missed. The worst are its only two of transition metals: Ti(NMe2)4 with NH3 is ten million times too slow, for no known reason, and Fe(CO)4 with H2, which changes spin, 20,000 times too fast. Its 20 activation energies are off by 7 kJ/mol (42%), which missed. In that order CCSD(T), which lacks that Ti case, is off by 6%, 16%, elevenfold, eightfold and 21%. Four more cases have no calculated rate. Nearly all the rates are of silanes and germanes, and none is of Mo, W, Ru, Rh or Ir, nor of an exchange between centres, a silylation, an addition to an oxo or a transfer of O.", "In 47 random cases with a rate, most of them small, a separate search from other random starts gave one over ten times higher in 1 (2%), by 300,000 times, and over ten times lower in 2.", "DFT refines only the potential's lowest saddle for a stage, unless that fails. "], "molecules": {"Ir(Me-amd)(CO)2": {"spin": "singlet", "charges_e": ["Ir +0.06"], "dipole_D": 4.9, "symmetry_number": 1}, "H2": {"spin": "singlet", "reacting_bonds": ["H–H 0.76 Å, order 1.00"], "dipole_D": 0.0, "symmetry_number": 2}, "IrH2(Me-amd)(CO)2": {"spin": "singlet", "reacting_bonds": ["Ir–H 1.59 Å, order 0.88", "Ir–H 1.62 Å, order 0.85"], "charges_e": ["Ir +0.12"], "dipole_D": 3.62, "symmetry_number": 1}}, "the_parted_bond_in_the_product": "H–H 2.16 Å, order 0.02", "reaction_enthalpy_at_298_K_kJ_mol": {"ωB97M-V": -28.7, "PW6B95-D3(BJ)": -8.9, "PBE0-D3(BJ)": -21.9, "r²SCAN-D4": -20.7, "range": "19.8 kJ/mol, 99% of their mean size", "signs": "agree"}, "of_which_zero_point_kJ_mol": 19.0, "reaction_entropy_at_298_K_J_mol_K": -117.7, "ωB97M-V_reaction_free_energy_at_1_bar_kJ_mol": {"100 °C": 15.2, "200 °C": 27.3, "300 °C": 39.4, "400 °C": 51.6}, "paths": [{"whole_spin": "singlet", "tries": 160, "path": "The lowest found. A lower one may exist.", "stages": [{"saddle_between": "the reactants' complex and the product, by descents in DFT", "imaginary_mode_cm-1": "188i", "enthalpy_over_the_free_reactants_at_298_K_kJ_mol": {"ωB97M-V": 71.8, "PW6B95-D3(BJ)": 83.2, "PBE0-D3(BJ)": 70.0, "r²SCAN-D4": 72.2, "range": "13.2 kJ/mol, 18% of their mean size", "signs": "agree"}, "of_which_zero_point_kJ_mol": 10.6, "entropy_at_298_K_J_mol_K": -117.5, "parting": ["H–H 0.87 Å, order 0.67"], "forming": ["Ir–H 1.87 Å, order 0.28", "Ir–H 1.79 Å, order 0.33"], "charge_on_the_first_reactants_atoms_e": -0.05, "structure_Å": "Ir 0.00 0.00 0.00; C -2.28 -1.39 2.14; H -3.20 -1.08 2.65; H -1.56 -1.71 2.92; H -2.51 -2.27 1.53; N -1.71 -0.35 1.33; C -2.20 0.86 1.11; C -3.49 1.43 1.62; H -4.14 1.69 0.78; H -4.02 0.72 2.27; H -3.29 2.35 2.19; N -1.36 1.54 0.33; C -1.63 2.82 -0.28; H -2.20 2.72 -1.22; H -2.18 3.48 0.40; H -0.68 3.31 -0.53; C 0.05 0.21 -1.85; O 0.05 0.37 -2.99; C 0.99 -1.59 -0.11; O 1.57 -2.57 -0.17; H 0.81 0.55 1.59; H 1.27 0.86 0.93"}]}], "rates": {"°C": [100, 200, 300, 400], "log10_rate_constant_cm3_per_molecule_and_s": {"ωB97M-V": [-22.6, -20.3, -18.8, -17.7], "PW6B95-D3(BJ)": [-24.2, -21.5, -19.8, -18.6], "PBE0-D3(BJ)": [-22.3, -20.1, -18.6, -17.5], "r²SCAN-D4": [-22.6, -20.3, -18.8, -17.7], "range": [1.9, 1.4, 1.2, 1.1]}, "ωB97M-V_log10_chance_per_collision": [-13.8, -11.5, -10.1, -9.0], "ωB97M-V_limited_at_300_°C_by": "a saddle", "ωB97M-V_tunnelling_factor_at_the_highest_saddle": [1.0, 1.0, 1.0, 1.0]}, "doubts": ["A single product has to lose its energy in collisions, so at a reactor's low pressure the rate can be far lower, or the product may fall apart in another way."], "run_times": ["search over shapes, conformers and spins, with the learned potential OrbMol-v2, 3 runs (2 to 22 atoms): 12 to 169 s each on 4 vCPUs (AMD EPYC, Intel Xeon).", "ωB97X-D3(BJ) relaxations and vibrations, and single points in four functionals, in PySCF, 2 runs (20 to 22 atoms): 1,633 to 2,504 s each on 16 vCPUs (AMD EPYC, Intel Xeon).", "ωB97X-D3(BJ) relaxations and vibrations, and single points in four functionals, in PySCF (2 atoms): 8 s on 4 vCPUs (AMD EPYC).", "search for a reaction's path, with the learned potential OrbMol-v2, 2 runs (22 atoms): 689 to 716 s each on 16 vCPUs (AMD EPYC).", "ωB97X-D3(BJ) saddle search and vibrations, and single points in four functionals, in PySCF (22 atoms): 4,315 s on 16 vCPUs (AMD EPYC)."]}